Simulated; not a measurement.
{"formula": "Sn7F16", "space_group": "C2/c", "property": "orbital make-up of the electronic states", "method": {"name": "r²SCAN+rVV10, with Löwdin's projections of the states", "program": "our DFT code", "known_error": "In our tests on 61 crystals, our DFT code and VASP agreed within 0.05 eV on a centre and 1 point on a share nine times in ten, but another choice of orbitals often changes a share by 10 to 60% of itself, and typically moves a centre by 0.1 eV, or by 0.3 for an early metal's d and 0.7 for a metal's p."}, "notes": ["Our DFT code projects the states on free atoms' orbitals, made orthogonal by Löwdin's method, and our own script averages over energy, so counts and shares are approximate.", "A shell's centre is the mean energy of the middle 80% of its filled states, over all its element's atoms, and its marks are the means around their 10% and 90% points. Its count includes its share of the bonds, so a formally empty shell has one too.", "What a shell has below the lowest energy that is counted, as in the 2s bands of N, O and F, is left out, so its count can be short.", "Energies are from the valence-band top, and states are counted down to −12 eV, or −17 for Sn 5s. A shell may have gaps between its marks, so its centre is a mean and needn't be a level. Weight in a distant band can pull a mark far out, and the centre too.", "The shares of the highest filled and the lowest empty state are means over any states that are degenerate with them. Those within 0.3 eV can differ, since a flatter band nearby can outweigh that state.", "The rest of the states lies in shells that aren't named, such as most elements' outer s, or in no orbital, as between the atoms.", "These states are calculated without spin–orbit coupling, which would split Sn 5p.", "The remaining notes are on the crystal's structure and ground state.", "The gap of a halide in r²SCAN+rVV10 is typically 25 to 35% too narrow, by our tests."], "structure": {"cell": {"a": 18.137, "b": 7.657, "c": 10.923, "beta": 91.33}, "sites": [["Sn", "4e", 0, 0.1671, 0.25], ["Sn", "8f", 0.0725, 0.3299, 0.8909], ["Sn", "8f", 0.1463, 0.1034, 0.5286], ["Sn", "8f", 0.2068, 0.4116, 0.1787], ["F", "8f", 0.038, 0.1607, 0.0823], ["F", "8f", 0.0739, 0.0126, 0.7927], ["F", "8f", 0.0724, 0.3489, 0.2967], ["F", "8f", 0.1301, 0.4915, 0.014], ["F", "8f", 0.1527, 0.3603, 0.7516], ["F", "8f", 0.1605, 0.16, 0.9568], ["F", "8f", 0.2212, 0.0075, 0.6567], ["F", "8f", 0.2362, 0.1289, 0.4064]], "relaxed_in": "r²SCAN+rVV10", "starting_structure": "a guess, made by putting other elements into another crystal's structure, and relaxing or resizing it with learned potentials"}, "values": {"filled_shells": {"Sn 5s": {"electrons_per_atom": 1.6, "centre_eV": -3.3, "lower_mark_eV": -7.7, "upper_mark_eV": -0.3}, "Sn 5p": {"electrons_per_atom": 0.8, "centre_eV": -3.75, "lower_mark_eV": -6.0, "upper_mark_eV": -0.4}, "F 2p": {"electrons_per_atom": 5.6, "centre_eV": -4.15, "lower_mark_eV": -6.3, "upper_mark_eV": -2.9}}, "shares_within_0.3_eV_of_the_valence_band_top_percent": {"Sn 5s": 52, "F 2p": 31, "Sn 5p": 16, "the rest": 1}, "shares_within_0.3_eV_of_the_conduction_band_bottom_percent": {"Sn 5p": 42, "Sn 5s": 30, "F 2p": 18, "the rest": 10}, "shares_of_the_highest_filled_state_percent": {"Sn 5s": 53, "F 2p": 29, "Sn 5p": 17, "the rest": 1}, "shares_of_the_lowest_empty_state_percent": {"Sn 5p": 44, "Sn 5s": 29, "F 2p": 17, "the rest": 10}}, "ground_state": {"method": "r²SCAN+rVV10", "program": "our DFT code", "energy_above_hull_meV_per_atom": 5, "magnetic_order": "none"}, "run_times": {"this_property": ["Our DFT code, r²SCAN+rVV10 single point with density of states (46 atoms, 48 k-points, 320-point k-mesh for the density of states): 4.4 min on 16 vCPUs (AMD EPYC)."]}}